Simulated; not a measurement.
{"formula": "FrRb2At3", "space_group": "P-3m1", "property": "relaxed structure and formation energy", "method": {"name": "r²SCAN+rVV10", "program": "our DFT code", "known_error": "On compounds with a large volume per atom in our tests, it missed measured formation enthalpies by 0.06 eV per atom and volumes by 1.7% on average."}, "notes": ["A learned potential took the relaxation's first steps, and DFT finished it. No distortion of lower symmetry was looked for, except any that an order of spins or orbitals brings, so the crystal may be unstable against one.", "The values with spin–orbit coupling rest on a further run, with no atom moved. All the others leave it out. In our tests on six compounds, our DFT code and VASP differed by 0.01 eV per atom on average in the coupling's effect on the formation energy.", "The hull is built from a list of measured and predicted phases of these elements, in the same method. Most of those were relaxed by a learned potential and then loosely by DFT, which in a few left the potential's cell as it was.", "A label such as At1 counts that element's sites, in the structure's order.", "Our list of phases has no other structure of this formula, so none was compared.", "Nearly all the compounds of At and Fr from which the hull is built are copies of like elements' compounds, so a missing competing phase is likelier than usual.", "Spin–orbit coupling, left out unless a result names it, is strong in At. In our r²SCAN tests it raised four astatides' formation energies by 0.2 eV per At atom, lowered KAtF₄'s by as much, and narrowed the astatides' gaps by up to 0.9 eV.", "Astatine and francium have no stable isotopes, so this crystal is radioactive.", "The gap in r²SCAN+rVV10 is typically 20 to 30% too narrow, by our tests.", "With spin–orbit coupling a gap in r²SCAN+rVV10 is usually too narrow, so it needn't be nearer the real one than the gap without."], "values": {"formation_energy_eV_per_atom": -1.507, "energy_above_hull_meV_per_atom": 23, "band_gap_eV": 3.42, "gap_is_direct": true, "least_direct_gap_eV": 3.42, "density_g_per_cm3": 5.1, "volume_Å3_per_atom": 55.62, "magnetic_order": "none", "formation_energy_with_spin_orbit_eV_per_atom": -1.4, "band_gap_with_spin_orbit_eV": 2.59, "least_direct_gap_with_spin_orbit_eV": 2.59, "dimensions_of_bonding": 3, "is_polar": false, "nearest_neighbours_Å": {"Rb–At": 3.75, "Fr–At": 3.96}, "neighbours": {"Fr": "6 At at 3.96 Å [FrAt₆ octahedron, angles 86 to 94°]", "Rb": "6 At at 3.75 Å [RbAt₆ octahedron]", "At1": "6 Rb at 3.75 Å", "At2": "3 Rb at 3.75 Å and 3 Fr at 3.96 Å"}, "lowest_mixture_of_other_formulas": [{"formula": "RbAt", "space_group": "Pm-3m", "share_of_atoms": 0.667, "formation_energy_eV_per_atom": -1.516, "structure_is_by_analogy": true}, {"formula": "FrAt", "space_group": "Pm-3m", "share_of_atoms": 0.333, "formation_energy_eV_per_atom": -1.557, "structure_is_by_analogy": true}], "energy_above_that_mixture_meV_per_atom": 23}, "structure": {"cell": {"a": 5.381, "c": 13.306}, "sites": [["Fr", "1a", 0, 0, 0], ["Rb", "2d", "1/3", "2/3", 0.3422], ["At", "1b", 0, 0, 0.5], ["At", "2d", "1/3", "2/3", 0.8152]], "relaxed_in": "r²SCAN+rVV10", "before_relaxation": {"source": "a guess, made by putting other elements into another crystal's structure, with its cell estimated from like compounds, by learned potentials and a fit to DFT's volumes", "space_group": "P-3m1", "cell": {"a": 5.521, "c": 13.504}, "sites": [["Fr", "1a", 0, 0, 0], ["Rb", "2d", "1/3", "2/3", 0.3388], ["At", "1b", 0, 0, 0.5], ["At", "2d", "1/3", "2/3", 0.8165]]}}, "notes_on_the_results": {"notes": ["The formation energy is relative to bcc Fr (a calculated form, as the solid has never been made), bcc Rb and solid At₂ (a calculated form, as the solid has never been made).", "The relaxed crystal is itself among the listed phases, one built by analogy with a form of CsRb₂I₃.", "No moments survive from a start with parallel spins.", "The band gap is direct, at Γ."]}, "run_times": {"relaxation_and_ground_state": ["The learned potential PET-MAD, first guess at the structure, which DFT may not use (6 atoms): 18 s on 4 vCPUs (Intel Xeon).", "Our DFT code, r²SCAN+rVV10 single point, 2 runs (6 atoms, 36 k-points): 25 s and 65 s (spin-polarised) on 4 vCPUs (Intel Xeon).", "Our DFT code, r²SCAN+rVV10 relaxation, unconverged (6 atoms, 36 k-points, 30 steps): 9.2 min on 4 vCPUs (Intel Xeon).", "Our DFT code, r²SCAN+rVV10 relaxation (6 atoms, 36 k-points, 2 steps): 29 s on 4 vCPUs (Intel Xeon).", "Our DFT code, r²SCAN+rVV10 relaxation (6 atoms, 144 k-points, 5 steps): 49 s on 16 vCPUs (Intel Xeon).", "Our DFT code, r²SCAN+rVV10 single point with band energies, 2 runs (6 atoms, 36 k-points): 16 s (bands at 3 k-points) and 29 s (bands at 51 k-points) on 4 vCPUs (Intel Xeon).", "Our DFT code, r²SCAN+rVV10+SOC single point with band energies, 2 runs (6 atoms, 36 k-points): 48 s (bands at 7 k-points) and 99 s (with a search for the band edges over many further k-points) on 16 vCPUs (Intel Xeon).", "Together these used 1.7 vCPU-hours."]}}